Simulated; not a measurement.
{"reaction": "MoOF4 + Si(NH2)4 → Mo(NHSi(NH2)3)(OH)F4", "site": "Si(NH2)4 stands for an amino group. The surface is silicon nitride.", "what": "Addition across Mo=O. It breaks H–N, and makes Mo–N and H–O.", "about": "In area-selective deposition, unwanted growth often starts at a few sites or flaws of the surface that should stay bare. This is one first reaction at such a site, of a precursor, a fragment of one, an inhibitor, a co-reactant or a by-product. The second reactant is a small molecule that stands for one site of a surface, and its other groups only cap the bonds that would go on into the solid. It's free in the gas, so it lacks the solid's stiffness, crowding and neighbouring sites, and a cap that bends round and binds can set a value or a trend. Each molecule is taken as a monomer, though some dimerise, as many of Al's do. The entropies and rates are those of two free molecules, so they don't give a chance of sticking to a surface. The reaction was listed by rule, so the same pair may react faster in another way, and its molecules may never have been made. A complex may be held by a cap, and needn't be the lowest. Formulas show which atoms were joined at the start, and no multiple bonds.", "method": {"program": "PySCF 2.15.1, in Gaussian basis sets with density fitting. Elements beyond Kr have scalar-relativistic core potentials, and lighter ones no relativity.", "search": "The learned potential OrbMol-v2 searched each molecule's shapes, conformers and spins. It sought the path from random guesses with the bonds half made, and by drawing the free molecules together, and followed each saddle down on both sides. Isomers of one complex are taken to interconvert freely.", "structures": "The lowest few forms of each molecule and the lowest path's saddles were relaxed in ωB97X-D3(BJ), in def2-TZVP with def2-SVP on C and H. So were that path's intermediates, and the reactants' complex and the deepest one where the potential binds them by over 34 kJ/mol, in one whole spin. That functional also gave the harmonic vibrations (by finite differences), the dipoles, the Mayer bond orders and the Hirshfeld charges, whose free atoms are spherical, spin-restricted Hartree–Fock ones.", "energies": "Single points on those structures in def2-TZVPD, with no counterpoise correction. ωB97M-V is the main method, and each molecule has the spin that is lowest in it. Open shells are unrestricted, and so is a singlet saddle, pair's complex or molecule with a partly filled d shell, where ωB97X-D3(BJ) finds that lower. Those states were tested for stability only in that functional, from which the others start. The d⁰ molecules of Cr, Ru and Os were tested too, unless a doubt says otherwise, but are taken as open shells only where all four functionals prefer that by 8 kJ/mol or more, since exact exchange favours it. Other singlet molecules are restricted and untested. r²SCAN has no exact exchange, and usually puts barriers too low. Spin–orbit coupling is left out, but for the levels of free O, OH and halogen atoms, which are from separate first-order PBE0 runs in our DFT code.", "thermal_terms": "Ideal gases at 1 bar, of rigid rotors with unscaled harmonic vibrations, each in one conformer. The entropy of modes under about 100 cm⁻¹ is damped by Grimme's formula. All the methods share these terms.", "rates": "Transition-state theory from the free reactants over each saddle, with Eckart's tunnelling. That is in series with their meeting, as hard spheres 5 Å across, and with the products' parting, by detailed balance with such a meeting (or for a single product, with its falling apart at kT/h). They're forward rates, in the limit of high pressure, with any complex in a steady state. An error of 10 kJ/mol changes one eightfold at 300 °C. The shared entropies' error can be tenfold too, and isn't in the spread."}, "known_errors": ["Against measurements on small molecules, ωB97M-V missed three of our five marks. Its reaction enthalpies are off by 7 kJ/mol on average (8%) in 27 cases with no transition metal, which passed, and by 20 (24%) in 14 with one, which missed. Its 16 rates of abstraction are off threefold on average, which passed. Its 12 other rates are off twentyfold, and their changes between like cases by 106%, which missed. The worst are its only two of transition metals: Ti(NMe2)4 with NH3 is ten million times too slow, for no known reason, and Fe(CO)4 with H2, which changes spin, 20,000 times too fast. Its 20 activation energies are off by 7 kJ/mol (42%), which missed. In that order CCSD(T), which lacks that Ti case, is off by 6%, 16%, elevenfold, eightfold and 21%. Four more cases have no calculated rate. Nearly all the rates are of silanes and germanes, and none is of Mo, W, Ru, Rh or Ir, nor of an exchange between centres, a silylation, an addition to an oxo or a transfer of O.", "In 47 random cases with a rate, most of them small, a separate search from other random starts gave one over ten times higher in 1 (2%), by 300,000 times, and over ten times lower in 2.", "DFT refines only the potential's lowest saddle for a stage, unless that fails. ", "No site's model was checked against a measurement on a surface. So a small difference between two sites may be chance."], "molecules": {"MoOF4": {"spin": "singlet", "charges_e": ["Mo +1.13"], "dipole_D": 0.24, "symmetry_number": 4}, "Si(NH2)4": {"spin": "singlet", "reacting_bonds": ["H–N 1.01 Å, order 0.95"], "dipole_D": 0.01, "symmetry_number": 4}, "Mo(NHSi(NH2)3)(OH)F4": {"search": "This form is from a further search, which drew its ligands' loose donor atoms to the metal. It's 8 kJ/mol under the first search's in ωB97M-V, from which the path was sought.", "spin": "singlet", "reacting_bonds": ["Mo–N 1.97 Å, order 1.11", "H–O 0.97 Å, order 0.93"], "charges_e": ["Mo +0.99"], "dipole_D": 7.51, "symmetry_number": 1}}, "the_parted_bond_in_the_product": "H–N 3.22 Å, order 0.00", "reaction_enthalpy_at_298_K_kJ_mol": {"ωB97M-V": 42.2, "PW6B95-D3(BJ)": 27.2, "PBE0-D3(BJ)": 33.0, "r²SCAN-D4": 20.5, "range": "21.7 kJ/mol, 71% of their mean size", "signs": "agree"}, "of_which_zero_point_kJ_mol": 11.7, "reaction_entropy_at_298_K_J_mol_K": -180.0, "ωB97M-V_reaction_free_energy_at_1_bar_kJ_mol": {"100 °C": 110.1, "200 °C": 129.1, "300 °C": 148.2, "400 °C": 167.1}, "paths": [{"whole_spin": "singlet", "tries": 200, "path": "The lowest found. A lower one may exist.", "stages": [{"saddle_between": "the reactants' complex and the product, by descents on the potential, whose saddle is like this one", "imaginary_mode_cm-1": "1082i", "enthalpy_over_the_free_reactants_at_298_K_kJ_mol": {"ωB97M-V": 89.6, "PW6B95-D3(BJ)": 76.7, "PBE0-D3(BJ)": 76.9, "r²SCAN-D4": 62.7, "range": "26.9 kJ/mol, 35% of their mean size", "signs": "agree"}, "of_which_zero_point_kJ_mol": 2.2, "entropy_at_298_K_J_mol_K": -194.3, "parting": ["H–N 1.45 Å, order 0.25"], "forming": ["Mo–N 2.21 Å, order 0.71", "H–O 1.10 Å, order 0.65"], "other_bonds_between_the_two": ["Mo–N 2.25 Å, order 0.63"], "charge_on_the_first_reactants_atoms_e": -0.26, "structure_Å": "Mo 0.00 0.00 0.00; F 0.94 -0.54 -1.52; F 1.59 0.94 0.18; F -0.14 -1.87 0.32; F 0.23 -0.01 1.85; O -0.81 1.55 -0.38; N -4.37 -0.58 -0.72; H -5.02 -1.13 -1.25; H -4.69 0.35 -0.53; Si -2.81 -1.10 -0.29; N -1.52 -0.76 -1.48; H -1.09 -1.56 -1.95; H -1.71 -0.04 -2.17; N -2.87 -2.78 -0.07; H -2.02 -3.27 0.18; H -3.70 -3.22 0.29; N -2.06 -0.03 0.80; H -1.71 1.23 0.15; H -2.08 -0.13 1.81"}]}], "rates": {"°C": [100, 200, 300, 400], "log10_rate_constant_cm3_per_molecule_and_s": {"ωB97M-V": [-28.8, -26.1, -24.4, -23.1], "PW6B95-D3(BJ)": [-27.0, -24.7, -23.2, -22.1], "PBE0-D3(BJ)": [-27.0, -24.7, -23.2, -22.1], "r²SCAN-D4": [-25.0, -23.2, -21.9, -21.0], "range": [3.8, 2.9, 2.5, 2.1]}, "ωB97M-V_log10_chance_per_collision": [-19.2, -16.6, -14.9, -13.7], "ωB97M-V_limited_at_300_°C_by": "a saddle", "ωB97M-V_tunnelling_factor_at_the_highest_saddle": [2.3, 1.6, 1.4, 1.3]}, "doubts": ["Some of these results are doubtful; see the notes after them."], "notes_on_the_results": {"doubts": ["In the product the new group has bent back and binds the metal again (Mo–N 2.27 Å, order 0.60), which lowers its enthalpy and entropy. A surface may not allow that, unless it's by a neighbouring group of the site itself.", "The highest saddle is also held by another of the model's groups (Mo–N 2.25 Å, order 0.63). Unless that is a neighbouring group of the site itself, a surface may not offer it, so the saddle may lie too low.", "In ωB97X-D3(BJ) Mo(NHSi(NH2)3)(OH)F4 has a singlet form at least 78 kJ/mol lower, in which one O–H bond has parted and a new N–H bond has formed, so it may not last.", "On the potential the singlet saddle's descent towards the products stops in a strained form, about 26 kJ/mol over them. The way between the two wasn't sought, so the barrier may be higher."]}, "run_times": ["search over shapes, conformers and spins, with the learned potential OrbMol-v2, 3 runs (6 to 19 atoms): 22 to 152 s each on 4 vCPUs (AMD EPYC).", "ωB97X-D3(BJ) relaxations and vibrations, and single points in four functionals, in PySCF, 2 runs (6 to 13 atoms): 175 to 249 s each on 8 vCPUs (AMD EPYC).", "ωB97X-D3(BJ) relaxations and vibrations, and single points in four functionals, in PySCF, 2 runs (19 atoms): 2,544 to 6,050 s each on 16 vCPUs (AMD EPYC).", "search for a reaction's path, with the learned potential OrbMol-v2, 2 runs (19 atoms): 752 to 1,128 s each on 16 vCPUs (AMD EPYC).", "ωB97X-D3(BJ) saddle search and vibrations, and single points in four functionals, in PySCF (19 atoms): 2,190 s on 16 vCPUs (AMD EPYC).", "ωB97X-D3(BJ) relaxation of a complex, its vibrations, and single points in four functionals, in PySCF (19 atoms): 2,660 s on 16 vCPUs (AMD EPYC).", "search for forms with a further donor on the metal, with the learned potential OrbMol-v2 (19 atoms): 84 s on 8 vCPUs (AMD EPYC)."]}